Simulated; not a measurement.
{"property": "nucleation of a metal on a surface: a small cluster, flat against heaped", "metal": "Rh", "atoms": 2, "substrate": "bare AlN(10-10)", "series": ["Rh clusters on bare AlN(10-10), by the number of atoms", "Clusters of 2 atoms on bare AlN(10-10), by the metal", "Clusters of 2 Rh atoms, by the substrate"], "slab": "The slab was cut from the bulk crystal, with 4 bilayers and a bare, relaxed back. The lowest 2 are held. Its cell has 96 atoms.", "method": "Plane-wave PAW DFT, with a dipole correction, a 2×2 k-mesh and 0.03 eV of Gaussian smearing, from which the energies are extrapolated to none. r²SCAN+rVV10 (cutoff 510 eV) chose the structures. PBEsol (510 eV) and rev-vdW-DF2 (510 eV) relaxed those again wherever they give a value, with no wider search. All are on r²SCAN+rVV10's lattice. HSE06+D3(BJ) (510 eV) gives single points on r²SCAN+rVV10's structures. In the DFT code each final energy had a search for lower electronic states with collinear spins, which doesn't try every magnetic order. There is no spin–orbit, zero-point or thermal term, and no vibrations were calculated. The free atom is in each method's lowest state, which needn't be the real atom's.", "search": "The learned potentials PET-MAD-S v1.6.0 and PET-OMat-S v1.0.0 (with D3) and a third one relaxed 350 random, grown and altered starts, and any that split or came within 4.3 Å of its periodic image was dropped. r²SCAN+rVV10 at 450 eV on a 1×1 k-mesh shifted off Γ began to relax 10 of their low structures, and went on with 2, of which 1 had the full settings. A potential also chose some of the relaxations' steps, but every structure here ends on DFT's own forces (at most 0.06 eV/Å, or 0.08 in the other relaxed methods).", "definitions": "A cluster is heaped if an atom sits on top of others, or stands over 1.2 Å above one and clearly further from the slab, so an upright one counts. Any other is called flat, and can be tilted, puckered or even three-dimensional. Either may be a saddle. One under which a bond of the slab has parted counts apart, as reacted. Reactions, alloying and defects weren't searched for. But for their difference, the energies are of the lower of flat and heaped, and a positive binding is a gain.", "known_errors": "This method missed our own marks against measurements. In r²SCAN+rVV10, dimers' binding on metals had a median error of 47% (0.09 eV; always guessing the measured median gives 34%), too strong in 6 of 14, with the right sign in 10 of 11 changes over 0.1 eV. Lone atoms' binding, nearly all on metals, had a median error of 26% (0.53 eV; always guessing the measured median gives 15%), too strong in 21 of 26, with the right sign in 48 of 62 changes over 0.1 eV. Whether the flat cluster of six is the lower gave the observed wetting in 50 of 59 pairs, and wrongly said 'wets' in 9 and 'does not wet' in 0, while guessing that metals alone are wetted gets 50. No nitride, silica or passivated face was among these. A search of twice the effort from another seed, on 25 random pairs of this sort, ended over 0.1 eV lower for 8 of 129 structures and as much higher for 1 (by at most 1.2 eV, or 11% of that one's binding against free atoms). It found 6 forms that the first hadn't, and missed 3. With a denser mesh (and a metal one layer thicker) or a wider sheet, the binding per atom of 12 clusters of four against free atoms moved by at most 0.09 eV (2%). Heaped less flat moved by at most 0.11 eV (10% of its mean size), but for one case whose new search missed the lowest heap, by 2.0 eV.", "energies_eV": {"binding per atom, against lone adatoms": {"r²SCAN+rVV10": 0.5, "PBEsol": 0.55, "rev-vdW-DF2": 0.6, "HSE06+D3(BJ)": 0.37}, "binding of the last atom, against a lone adatom": {"r²SCAN+rVV10": 1.0, "PBEsol": 1.1, "rev-vdW-DF2": 1.2, "HSE06+D3(BJ)": 0.75}, "energy per atom over the bulk metal": {"r²SCAN+rVV10": 1.92, "PBEsol": 2.04, "rev-vdW-DF2": 1.84}, "binding per atom, against free atoms": {"r²SCAN+rVV10": 3.87, "PBEsol": 4.63, "rev-vdW-DF2": 4.27, "HSE06+D3(BJ)": 3.56}}, "agreement_on_the_sign": {"binding per atom, against lone adatoms": "all 4 methods agree"}, "forms_not_found": {"heaped": "Of the heaped structures that r²SCAN+rVV10 followed, 2 became flat."}, "structures_in_r²SCAN+rVV10": {"surface_cell_ang": [[10.56, 0.0], [-4.69, 8.77]], "flat": {"shape": "a line", "raised_atoms": 0, "distances_between_neighbours_ang": [2.46], "each_atom's_nearest_in_the_slab_ang": ["N 2.01", "N 2.01"], "heights_over_the_clean_slab's_highest_atom_but_H_ang": [1.62, 1.62], "largest_move_of_a_slab_atom_but_H_ang": 0.27, "bader_charge_e": -0.58, "atoms'_Hirshfeld_moments_muB": [0.0, 0.0], "moment_of_the_cell_muB": 0.0, "highest_filled_and_lowest_empty_level_on_the_mesh_from_the_vacuum_eV": [-4.4, -3.36], "binding_within_the_cluster_lifted_off_and_frozen_eV": 2.22, "binding_of_that_frozen_cluster_to_the_slab_eV": 5.52, "distance_to_its_periodic_image_ang": 8.5, "atoms_from_its_middle_ang": ["Rh 1.09 0.58 0.00", "Rh -1.09 -0.58 0.00"], "nearest_slab_atoms_ang": ["N -0.79 -1.78 -1.58", "N 1.92 -0.33 -1.58", "Al 0.44 2.39 -1.59", "Al -2.23 0.96 -1.59", "Al 0.25 -0.47 -2.47", "Al -2.50 -2.00 -2.41", "Al 3.05 0.97 -2.41", "N -0.62 1.16 -2.57", "N -3.34 -0.33 -2.47", "N 2.13 2.60 -2.47"]}}, "states_in_HSE06+D3(BJ)": {"flat": {"moment_of_the_cell_muB": 0.0, "highest_filled_and_lowest_empty_level_on_the_mesh_from_the_vacuum_eV": [-4.98, -2.85]}, "clean slab": {"band_edges_from_the_vacuum_on_a_2x2_mesh_through_Gamma_eV": [-6.3, -2.43]}}, "lone_adatom": {"binding_against_the_free_atom_eV": {"r²SCAN+rVV10": 3.37, "PBEsol": 4.08, "rev-vdW-DF2": 3.67, "HSE06+D3(BJ)": 3.19}, "in_r²SCAN+rVV10": {"each_atom's_nearest_in_the_slab_ang": ["N 2.22, N 2.22, Al 2.52, Al 2.52"], "heights_over_the_clean_slab's_highest_atom_but_H_ang": [1.53], "largest_move_of_a_slab_atom_but_H_ang": 0.18, "bader_charge_e": -0.31, "atoms'_Hirshfeld_moments_muB": [1.0], "moment_of_the_cell_muB": 1.0, "highest_filled_and_lowest_empty_level_on_the_mesh_from_the_vacuum_eV": [-4.55, -3.13]}}, "free_atom's_unpaired_electrons": {"r²SCAN+rVV10": 3.0, "PBEsol": 3.0, "rev-vdW-DF2": 3.0, "HSE06+D3(BJ)": 3.0}, "bulk_metal_cohesive_energy_eV": {"r²SCAN+rVV10": 5.79, "PBEsol": 6.67, "rev-vdW-DF2": 6.11}, "clean_slab_in_r²SCAN+rVV10": {"band_edges_from_the_vacuum_on_a_2x2_mesh_through_Gamma_eV": [-5.83, -2.68]}, "run_times": ["relaxations with a learned potential, and not DFT, 5 runs (97 to 98 atoms): 1 to 11 s each on one shared H100.", "search for a cluster's structures on the learned potential PET-MAD-S v1.6.0, 2 runs (97 to 98 atoms): 177 to 400 s each on 8 vCPUs (AMD EPYC).", "search for a cluster's structures on the learned potential PET-OMat-S v1.0.0, 2 runs (97 to 98 atoms): 148 to 549 s each on 8 vCPUs (AMD EPYC, Intel Xeon).", "r²SCAN+rVV10 points of a first look at a cluster, in the DFT code, 10 runs (97 to 98 atoms): 67 to 273 s each on 8 vCPUs (AMD EPYC, Intel Xeon).", "r²SCAN+rVV10 points of a first look at a cluster (first steps chosen on PET-MAD-S v1.6.0, corrected to them), in the DFT code, 2 runs (97 to 98 atoms): 270 to 379 s each on 8 vCPUs (AMD EPYC, Intel Xeon).", "r²SCAN+rVV10 points of a first look at a cluster (first steps chosen on PET-OMat-S v1.0.0, corrected to them), in the DFT code, 6 runs (97 to 98 atoms): 82 to 254 s each on 8 vCPUs (AMD EPYC, Intel Xeon).", "r²SCAN+rVV10 points that relax a cluster, in the DFT code (98 atoms): 27 s on 8 vCPUs (AMD EPYC).", "r²SCAN+rVV10 points that relax a cluster (first steps chosen on PET-OMat-S v1.0.0, corrected to them), in the DFT code (98 atoms): 425 s on 8 vCPUs (AMD EPYC).", "r²SCAN+rVV10 points that relax a cluster, with the search for lower states, in the DFT code, 2 runs (97 to 98 atoms): 124 to 1,044 s each on 16 vCPUs (AMD EPYC).", "PBEsol points that relax a cluster, with the search for lower states, in the DFT code, 2 runs (97 to 98 atoms): 76 to 372 s each on 16 vCPUs (AMD EPYC, Intel Xeon).", "rev-vdW-DF2 points that relax a cluster, with the search for lower states, in the DFT code, 2 runs (97 to 98 atoms): 86 to 143 s each on 16 vCPUs (AMD EPYC).", "HSE06+D3(BJ) single point of a cluster on its slab, with the search for lower states, in the DFT code, 2 runs (97 to 98 atoms): 31 to 88 s each on one H200.", "r²SCAN+rVV10 single points of a cluster lifted off its slab, with the search for lower states, in the DFT code (2 atoms): 253 s on 8 vCPUs (AMD EPYC).", "r²SCAN+rVV10 relaxation of a clean slab (96 atoms): 105 s on 16 vCPUs (AMD EPYC).", "test of whether clusters break a slab's bonds, on the learned potential PET-MAD-S v1.6.0 (100 atoms): 129 s on 4 vCPUs (AMD EPYC).", "test of whether clusters break a slab's bonds, on the learned potential PET-OMat-S v1.0.0 (100 atoms): 110 s on 4 vCPUs (AMD EPYC).", "drawing of a cluster's random starts, 14 runs (97 to 102 atoms): 1 to 3 s each on 4 vCPUs (AMD EPYC).", "PBEsol relaxation of a clean slab, 2 runs (96 atoms): 12 to 35 s each on 16 vCPUs (AMD EPYC).", "rev-vdW-DF2 relaxation of a clean slab, 2 runs (96 atoms): 19 to 56 s each on 16 vCPUs (AMD EPYC).", "r²SCAN+rVV10 single point of a clean slab, with the search for lower states, in the DFT code (96 atoms): 53 s on 16 vCPUs (AMD EPYC).", "r²SCAN+rVV10 states of a free atom in the DFT code (1 atoms): 51 s on 8 vCPUs (AMD EPYC).", "r²SCAN+rVV10 relaxation of a bulk metal in the DFT code (1 atoms): 11 s on 8 vCPUs (AMD EPYC).", "r²SCAN+rVV10 single point of a clean slab, for its band edges, in the DFT code (96 atoms): 10 s on one H200.", "PBEsol single point of a clean slab, with the search for lower states, in the DFT code (96 atoms): 61 s on 16 vCPUs (AMD EPYC).", "PBEsol states of a free atom in the DFT code (1 atoms): 18 s on 8 vCPUs (AMD EPYC).", "PBEsol relaxation of a bulk metal in the DFT code (1 atoms): 8 s on 8 vCPUs (AMD EPYC).", "rev-vdW-DF2 single point of a clean slab, with the search for lower states, in the DFT code (96 atoms): 62 s on 16 vCPUs (AMD EPYC).", "rev-vdW-DF2 states of a free atom in the DFT code (1 atoms): 38 s on 8 vCPUs (AMD EPYC).", "rev-vdW-DF2 relaxation of a bulk metal in the DFT code (1 atoms): 8 s on 8 vCPUs (AMD EPYC).", "HSE06+D3(BJ) single point of a clean slab, with the search for lower states, in the DFT code (96 atoms): 27 s on one H200.", "HSE06+D3(BJ) states of a free atom in the DFT code (1 atoms): 57 s on 8 vCPUs (AMD EPYC).", "HSE06+D3(BJ) single point of a clean slab, for its band edges, in the DFT code (96 atoms): 9 s on one H100."]}